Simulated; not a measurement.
{"material": "amorphous As₅₄Te₄₆", "family": "chalcogenide glasses", "design": {"Ge": 0, "As": 54, "Sb": 0, "Si": 0, "Ga": 0, "chalcogens": {"Te": 100}}, "nominal_atomic_percent": {"As": 54, "Te": 46.0}, "method": "One small cell of this glass, which a learned potential quenched from the melt. r²SCAN-D3 in the DFT code relaxed the atoms without spin, in a cell whose volume the potential had set, and HSE06 was run on the result. A gap lies between a cell's highest filled and lowest empty levels at Γ. The gap without tail states leaves about four orbitals per hundred atoms out of each band. The formation energy is from the elements' crystals, with no correction. The quench is many orders of magnitude faster than any real melt's, and the glass has no hydrogen or pores, so a deposited film may be denser or lighter. This composition may crystallise or unmix when it is really melted. In tests r²SCAN-D3 lowered the potential's resting cells by 20 to 75 meV/atom, so the potential's structures are approximate.", "check_against_measurements": "None of these values has been checked against measurements.", "atoms_in_the_cell": {"As": 42, "Te": 36}, "shows_crystalline_order": false, "formation_energy_ev_per_atom": 0.115, "r2scan_gap_ev": 0.594, "r2scan_gap_without_tail_states_ev": 1.126, "hse06_gap_ev": 0.861, "hse06_gap_without_tail_states_ev": 1.467, "relaxation": {"converged": true, "steps": 17, "energy_change_ev": -2.266, "largest_force_left_ev_per_angstrom": 0.047}, "structure_from_the_learned_potential": {"cubic_cell_side_angstrom": 13.448, "positions_angstrom": {"As": [[5.852, 9.013, 10.588], [7.722, 5.799, 10.704], [9.953, 0.477, 10.768], [6.324, 8.861, 6.968], [8.076, 9.705, 11.445], [6.616, 2.215, 9.752], [11.344, 4.318, 0.965], [1.312, 12.262, 12.382], [4.93, 9.382, 3.172], [12.592, 12.082, 2.001], [3.7, 7.119, 9.032], [4.794, 7.256, 4.432], [13.211, 9.361, 7.717], [9.853, 12.748, 4.142], [8.363, 10.793, 3.824], [1.255, 13.177, 2.776], [4.448, 11.08, 10.869], [9.806, 4.737, 2.939], [9.491, 9.085, 9.481], [8.667, 7.46, 12.385], [2.438, 8.042, 12.564], [2.125, 3.801, 9.602], [0.117, 4.86, 3.92], [2.755, 5.581, 12.577], [0.762, 4.442, 11.6], [4.036, 5.148, 10.487], [1.679, 6.354, 7.811], [0.31, 7.569, 9.476], [9.671, 4.261, 10.753], [0.059, 10.559, 0.249], [1.645, 11.125, 4.219], [8.513, 6.984, 8.631], [1.215, 3.623, 5.827], [7.076, 13.208, 9.651], [3.345, 3.794, 2.254], [11.321, 4.47, 4.903], [7.128, 2.017, 4.538], [7.198, 7.658, 4.942], [12.777, 10.312, 3.742], [2.322, 8.805, 10.233], [1.663, 2.428, 12.815], [13.234, 0.795, 12.788]], "Te": [[5.025, 8.383, 12.997], [3.026, 12.745, 0.882], [8.372, 10.433, 7.537], [5.148, 2.302, 7.525], [3.32, 2.603, 4.602], [6.603, 4.28, 13.372], [8.019, 7.534, 1.618], [9.933, 9.46, 2.179], [11.226, 6.971, 5.74], [2.391, 9.304, 2.477], [6.091, 12.778, 12.049], [1.814, 13.296, 6.986], [9.999, 12.498, 12.98], [5.046, 10.682, 5.474], [8.703, 2.334, 12.34], [3.051, 1.595, 10.742], [8.47, 0.381, 6.111], [13.213, 2.929, 2.188], [13.184, 1.428, 6.007], [11.552, 11.499, 5.719], [8.884, 2.918, 8.613], [8.974, 2.262, 2.679], [12.424, 1.366, 10.378], [10.974, 6.046, 8.352], [5.187, 5.705, 2.333], [7.126, 12.067, 1.869], [0.587, 11.622, 8.863], [4.816, 12.293, 8.564], [12.442, 6.698, 0.997], [5.49, 5.045, 7.31], [7.69, 5.134, 5.571], [5.413, 0.062, 3.537], [11.685, 10.681, 11.793], [11.29, 7.155, 11.96], [1.804, 8.53, 6.287], [5.125, 2.206, 1.047]]}}, "structure_relaxed_by_dft": {"cubic_cell_side_angstrom": 13.448, "positions_angstrom": {"As": [[6.042, 8.889, 10.862], [7.956, 5.918, 10.522], [10.163, 0.603, 10.519], [6.409, 9.017, 7.37], [8.252, 9.655, 11.632], [6.439, 2.335, 9.479], [11.128, 4.176, 0.975], [1.349, 12.546, 12.226], [5.078, 9.315, 3.623], [12.647, 12.131, 1.958], [3.742, 7.342, 8.83], [4.42, 7.355, 4.929], [12.769, 9.342, 8.173], [9.915, 12.316, 4.023], [8.37, 10.431, 3.866], [1.216, 13.41, 2.712], [4.639, 10.962, 11.149], [9.53, 4.234, 2.884], [9.684, 9.375, 9.629], [9.056, 7.37, 12.25], [2.492, 8.104, 12.534], [2.223, 4.006, 9.563], [13.245, 4.284, 3.979], [3.08, 5.748, 12.464], [1.0, 4.637, 11.665], [4.183, 5.364, 10.252], [1.61, 6.793, 7.629], [0.437, 7.638, 9.653], [9.719, 4.151, 10.364], [0.299, 10.811, 0.211], [1.865, 11.503, 4.212], [8.939, 7.2, 8.624], [1.044, 2.982, 5.679], [6.909, 13.35, 9.773], [3.263, 3.985, 2.087], [10.968, 4.049, 4.927], [7.199, 1.708, 4.217], [6.866, 7.61, 5.319], [13.175, 10.343, 3.662], [2.471, 8.962, 10.244], [1.932, 2.568, 12.83], [13.364, 1.118, 12.632]], "Te": [[4.932, 8.885, 13.276], [2.968, 13.197, 0.716], [8.498, 10.642, 7.71], [5.051, 1.937, 7.26], [3.185, 2.367, 4.191], [6.501, 4.765, 13.1], [8.025, 6.868, 1.149], [9.973, 8.912, 2.501], [10.78, 6.639, 5.389], [2.752, 9.747, 2.523], [6.03, 12.955, 12.222], [1.271, 12.933, 7.489], [10.322, 12.828, 12.832], [5.086, 10.779, 5.905], [8.705, 2.336, 11.996], [3.192, 1.78, 10.613], [8.586, 0.22, 5.866], [12.925, 2.566, 2.027], [13.057, 0.746, 5.619], [11.558, 11.055, 5.632], [8.831, 2.803, 8.295], [8.972, 1.709, 2.298], [12.553, 1.794, 10.255], [11.284, 6.078, 8.129], [4.771, 6.158, 2.632], [7.327, 11.7, 1.79], [13.029, 11.757, 9.34], [4.732, 12.328, 8.724], [12.246, 6.525, 1.273], [4.873, 4.683, 6.892], [7.526, 5.303, 6.329], [5.544, 13.315, 3.168], [11.591, 10.47, 12.194], [11.811, 6.905, 12.045], [1.553, 9.331, 6.773], [5.558, 2.795, 1.318]]}}, "run_times": ["a learned potential's quench at 0.5 K/ps in LAMMPS, 4 melts to a run, 4 runs (400 atoms): 6,303 to 6,362 s each on 4 vCPUs (AMD EPYC).", "a learned potential's quench of 6 small cells in LAMMPS (81 atoms): 248 s on 4 vCPUs (AMD EPYC).", "r²SCAN-D3 relaxation, 6 runs (78 to 81 atoms): 66 to 939 s each on 16 vCPUs (AMD EPYC, Intel Xeon).", "r²SCAN-D3 single point, 6 runs (78 to 81 atoms): 9 to 14 s each on 16 vCPUs (AMD EPYC).", "HSE06 single point, 6 runs (78 to 81 atoms): 25 to 105 s each on 16 vCPUs (AMD EPYC, Intel Xeon)."]}